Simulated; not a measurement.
{"material": "Pnma Sb₂Se₃(100) on Pnma LaScO₃(001)", "family": "junctions of semiconductors and insulators", "design": {"substrate": "LaScO3", "film": "Sb2Se3", "fit": 1}, "method": "One abrupt interface between two stoichiometric slabs in vacuum, at 0 K, with the film strained to the substrate. Indices are on the axes of each space group's standard setting. Each crystal was relaxed beforehand in r²SCAN+rVV10 in VASP. The learned potential PET-MAD ranked its faces and endings, and with D3 chose the arrangement, and but for magnetic metals and some other magnets set the film's thinning and inner displacements and each slab's far face, which DFT holds as they are. r²SCAN+rVV10 in our DFT code (PAW, 480 eV, dipole correction) relaxed up to 6 Å on each side of the interface, and the same atoms of each slab alone, for up to three pairs of endings. The values are those of the pair with the highest work of separation less the cost of its two cuts, which is the potential's less what the bare slabs gain in DFT. Band edges are those of the unstrained bulk crystals in HSE06, plus any spin–orbit shift from r²SCAN in VASP, lined up by the atoms' potentials in each slab's middle, and followed to the interface along any field there.", "check_against_measurements": {"summary": "The valence offsets were compared with published measurements on 103 pairs, whatever face was measured, and the conduction offsets on 40, many of them derived from measured gaps. They were 0.91 and 0.93 eV off (root mean square). Half of the valence offsets were within 0.38 eV, but 19 missed by over 1 eV, and the worst by 3.9 eV. Sorted afterwards, those with a face that is said to be made neutral by a partly filled plane, or with a warning of a field, did no better than predicting no change, and those with a gap of over 6 eV were about 1.2 eV off. The work and the dipole are unchecked. About a fifth of the library was added after this comparison: most of its magnets, ordered alloys and semimetals, every crystal of over 24 atoms, and those with Pr, Nd or a noble gas.", "properties": {"valence offset": {"bar": "missed, with a mean error in a change of 0.92 eV, against a bar of 0.35 and 1.76 for predicting no change", "least_change_taken_as_resolved": "0.95 eV"}, "conduction offset": {"bar": "missed, with a mean error in a change of 0.70 eV, against a bar of 0.35 and 1.42 for predicting no change", "least_change_taken_as_resolved": "0.95 eV"}}}, "warnings": ["Nothing tests how far the two crystals would react in time, or whether this interface could be grown. Other faces, endings or oxygen contents can give very different values."], "substrate": {"formula": "LaScO3", "space_group": "Pnma", "lattice_lengths_A": [5.786, 8.083, 5.672], "face": "(001)", "cells_in_the_ending": 1, "outer_planes_before_relaxing": "O₂, O at 0.6 Å, La₂Sc₂ at 1.2 Å, O at 1.7 Å", "on_the_relaxed_bare_face": "each element's outermost atom lies at a depth of 0.0 Å for O, 0.6 Å for La and 0.9 Å for Sc", "hse06_gap_eV": 5.84, "r2scan_rvv10_gap_without_spin_orbit_coupling_eV": 4.51, "spin_orbit_coupling_included": true, "bare_ionisation_energy_eV": 6.61, "bare_electron_affinity_eV": 0.78}, "film": {"formula": "Sb2Se3", "space_group": "Pnma", "lattice_lengths_A": [11.993, 3.991, 11.636], "face": "(100)", "cells_in_the_ending": 1, "outer_planes_before_relaxing": "Se, SbSe at 0.9 Å, SbSe at 2.0 Å, SbSe at 3.0 Å", "on_the_relaxed_bare_face": "each element's outermost atom lies at a depth of 0.0 Å for Se and 0.8 Å for Sb", "note": "The lattice lengths are the unstrained crystal's, and the bare levels the strained film's.", "hse06_gap_eV": 1.34, "r2scan_rvv10_gap_without_spin_orbit_coupling_eV": 1.12, "spin_orbit_coupling_included": true, "bare_ionisation_energy_eV": 5.49, "bare_electron_affinity_eV": 4.15}, "fit": "2 cells of Sb₂Se₃(100) on 2 of LaScO₃(001), with [010] along [010], in 93.5 Å² and 220 atoms; the film is strained by +1.2% and −0.5% in the plane and −0.3% along its normal", "values": {"valence_offset_eV": 1.64, "conduction_offset_eV": -2.85, "work_of_separation_J_per_m2": 0.6, "shortest_distance_across_A": 2.14, "interface_dipole_eV": 0.52, "alignment": "straddling (type I), with the lower conduction edge in Sb₂Se₃ and the higher valence edge in Sb₂Se₃"}, "standard_errors": {}, "definitions": {"valence_offset_eV": "The film's valence edge less the substrate's.", "conduction_offset_eV": "The film's conduction edge less the substrate's.", "work_of_separation_J_per_m2": "The energy to part the interface into two relaxed slabs, with the film still strained.", "shortest_distance_across_A": "The shortest distance between an atom of the substrate and one of the film.", "interface_dipole_eV": "How far joining raises the film's levels against the substrate's, from where a common vacuum level puts them."}, "search": ["the learned potential PET-MAD, with D3's dispersion, relaxed 48 placings of 2 pairs of endings, and has a work of separation of 0.72 J/m² for this one", "LaScO₃ ends, before relaxing and in one cell of its face, in O₂, O at 0.6 Å, La₂Sc₂ at 1.2 Å, O at 1.7 Å", "Sb₂Se₃ ends, before relaxing and in one cell of its face, in Se, SbSe at 0.9 Å, SbSe at 2.0 Å, SbSe at 3.0 Å"], "other_endings": ["in the same DFT with LaScO₃ ending in O, O at 0.5 Å, O at 1.1 Å, La₂Sc₂ at 1.7 Å (the cut goes through a plane of O₂, and leaves it partly filled, with O), which ranks 0.31 J/m² behind: valence offset +1.40 eV, conduction offset −3.09 eV, dipole −0.13 eV and work of separation 0.41 J/m², with a bare ionisation energy of 7.02 eV for LaScO₃ and Se–O nearest across (its joined cell's furthest atom, of O, moved 1.46 Å; less sure, for a rearranged joined cell and a rearranged bare slab)"], "bonding": "shortest distance across 2.14 Å (Sb–O, the film's atom first); contacts within 1.17 times their covalent radii and 0.7 Å of both atoms' shortest: Sb–O 1.1 per nm² at 2.14 Å, Se–Sc 2.1 per nm² at 2.95 Å, Se–La 6.4 per nm² at 3.29–3.52 Å", "structure": {"cell_A": [[0.0, 8.083, 0.0], [-11.572, 0.0, 0.0], [0.0, 0.0, 57.6]], "symbols": "O O O La Sc Sc La O O O O O O La Sc Sc La O O O O O O La Sc Sc La O O O O O O La Sc Sc La O O O O O O La Sc Sc La O O O O O O La Sc Sc La O O O O O O La Sc Sc La O O O O O O La Sc Sc La O O O O O O La Sc Sc La O O O O O O La Sc Sc La O O O O O O La Sc Sc La O O O O O O La Sc Sc La O O O O O O La Sc Sc La O O O O O O La Sc Sc La O O O Se Sb Se Se Sb Sb Se Se Sb Se Se Sb Se Se Sb Sb Se Se Sb Se Se Sb Se Se Sb Sb Se Se Sb Se Se Sb Se Se Sb Sb Se Se Sb Se Se Sb Se Se Sb Sb Se Se Sb Se Se Sb Se Se Sb Sb Se Se Sb Se Se Sb Se Se Sb Sb Se Se Sb Se Se Sb Se Se Sb Sb Se Se Sb Se", "substrate_atoms": 140, "positions_from_the_learned_potential_A": [[-3.76, 3.92, 7.14], [-3.76, 0.13, 7.15], [-5.68, 6.06, 7.59], [-2.74, 2.03, 7.96], [-5.59, 8.04, 8.05], [-5.59, 4.09, 8.04], [-3.02, 6.07, 7.89], [-0.25, 2.02, 8.19], [-1.66, 4.44, 9.15], [-1.66, 7.68, 9.16], [-4.66, 4.36, 9.78], [-4.66, 7.76, 9.78], [-3.11, 2.02, 10.26], [-0.28, 6.06, 10.73], [-2.87, 8.08, 10.82], [-2.87, 4.04, 10.82], [-5.53, 2.02, 10.88], [-2.69, 6.06, 11.38], [-1.19, 3.58, 11.99], [-1.19, 0.46, 11.99], [-4.07, 3.61, 12.49], [-4.07, 0.43, 12.49], [-5.6, 6.06, 13.08], [-2.64, 2.02, 13.59], [-5.79, 0.0, 13.65], [-5.79, 4.04, 13.65], [-3.15, 6.06, 13.71], [-0.19, 2.02, 14.21], [-1.71, 4.47, 14.8], [-1.71, 7.66, 14.8], [-4.61, 4.47, 15.33], [-4.61, 7.66, 15.33], [-3.08, 2.02, 15.92], [-0.25, 6.06, 16.42], [-2.89, 0.0, 16.48], [-2.89, 4.04, 16.48], [-5.53, 2.02, 16.55], [-2.71, 6.06, 17.05], [-1.18, 3.61, 17.64], [-1.18, 0.43, 17.64], [-4.07, 3.61, 18.16], [-4.07, 0.43, 18.16], [-5.6, 6.06, 18.76], [-2.64, 2.02, 19.26], [-5.79, 0.0, 19.32], [-5.79, 4.04, 19.32], [-3.15, 6.06, 19.38], [-0.19, 2.02, 19.88], [-1.71, 4.47, 20.48], [-1.71, 7.66, 20.48], [-4.58, 4.49, 20.96], [-4.58, 7.63, 20.96], [-3.11, 2.02, 21.57], [-0.24, 6.06, 22.09], [-2.9, 0.01, 22.15], [-2.9, 4.03, 22.15], [-5.51, 2.02, 22.16], [-2.67, 6.06, 22.7], [-1.11, 3.71, 23.15], [-1.11, 0.33, 23.16], [-4.08, 3.7, 23.82], [-4.08, 0.33, 23.82], [-5.59, 6.06, 24.79], [-3.06, 2.02, 25.19], [-6.0, 0.1, 24.89], [-6.0, 3.95, 24.9], [-3.14, 6.06, 24.96], [-0.13, 2.02, 25.51], [-2.06, 4.19, 25.84], [-2.06, 7.93, 25.84], [-9.55, 3.92, 7.14], [-9.54, 0.13, 7.15], [-11.46, 6.06, 7.59], [-8.52, 2.03, 7.96], [-11.37, 8.04, 8.05], [-11.37, 4.09, 8.04], [-8.81, 6.07, 7.89], [-6.04, 2.02, 8.19], [-7.45, 4.44, 9.15], [-7.45, 7.68, 9.16], [-10.45, 4.36, 9.78], [-10.45, 7.76, 9.78], [-8.9, 2.02, 10.26], [-6.06, 6.06, 10.73], [-8.65, 8.08, 10.82], [-8.65, 4.04, 10.82], [-11.32, 2.02, 10.88], [-8.47, 6.06, 11.38], [-6.98, 3.58, 11.99], [-6.98, 0.46, 11.99], [-9.86, 3.61, 12.49], [-9.86, 0.43, 12.49], [-11.38, 6.06, 13.08], [-8.43, 2.02, 13.59], [0.0, 0.0, 13.65], [0.0, 4.04, 13.65], [-8.93, 6.06, 13.71], [-5.97, 2.02, 14.21], [-7.5, 4.47, 14.8], [-7.5, 7.66, 14.8], [-10.39, 4.47, 15.33], [-10.39, 7.66, 15.33], [-8.87, 2.02, 15.92], [-6.04, 6.06, 16.42], [-8.68, 0.0, 16.48], [-8.68, 4.04, 16.48], [-11.32, 2.02, 16.55], [-8.49, 6.06, 17.05], [-6.97, 3.61, 17.64], [-6.97, 0.43, 17.64], [-9.86, 3.61, 18.16], [-9.86, 0.43, 18.16], [-11.38, 6.06, 18.76], [-8.43, 2.02, 19.26], [0.0, 0.0, 19.32], [0.0, 4.04, 19.32], [-8.93, 6.06, 19.38], [-5.97, 2.02, 19.88], [-7.5, 4.47, 20.48], [-7.5, 7.66, 20.48], [-10.36, 4.48, 20.98], [-10.36, 7.64, 20.98], [-8.86, 2.02, 21.59], [-6.05, 6.06, 22.1], [-8.69, 0.01, 22.21], [-8.69, 4.03, 22.21], [-11.29, 2.02, 22.22], [-8.47, 6.06, 22.8], [-6.82, 3.75, 23.11], [-6.81, 0.29, 23.11], [-9.95, 3.59, 23.84], [-9.95, 0.45, 23.84], [-11.43, 6.06, 24.58], [-8.97, 2.02, 25.41], [-0.25, 8.07, 24.91], [-0.25, 4.05, 24.91], [-8.86, 6.06, 25.15], [-5.46, 2.02, 25.49], [-7.78, 4.09, 25.73], [-7.78, 8.04, 25.73], [-4.81, 6.1, 50.46], [-6.49, 0.04, 49.6], [-1.78, 0.04, 49.63], [-8.57, 6.1, 48.48], [-2.99, 6.1, 48.38], [-10.75, 0.04, 47.51], [-5.53, 0.04, 47.22], [-0.62, 6.1, 46.4], [-7.43, 6.1, 46.15], [-9.24, 0.04, 45.33], [-3.46, 6.1, 44.37], [-1.67, 0.06, 43.6], [-6.37, 0.05, 43.39], [-11.31, 6.1, 42.51], [-5.04, 6.11, 42.21], [-9.01, 0.06, 41.51], [-2.72, 0.06, 41.23], [-7.66, 6.11, 40.35], [-0.79, 6.11, 40.14], [-10.58, 0.06, 39.35], [-4.79, 6.12, 38.39], [-6.58, 0.04, 37.63], [-1.88, 0.05, 37.41], [-8.51, 6.12, 36.53], [-3.21, 6.12, 36.23], [-10.81, 0.05, 35.54], [-5.54, 0.04, 35.24], [-0.59, 6.11, 34.37], [-7.45, 6.13, 34.15], [-9.24, 0.04, 33.37], [-3.36, 6.07, 32.42], [-1.48, 0.03, 31.58], [-6.27, 0.03, 31.39], [-11.34, 6.06, 30.53], [-4.64, 6.07, 30.21], [-8.49, 8.07, 29.8], [-2.73, 8.05, 29.24], [-7.56, 6.06, 28.31], [-0.9, 6.07, 28.21], [-10.53, 8.01, 27.53], [-4.81, 2.06, 50.46], [-6.49, 4.09, 49.6], [-1.78, 4.08, 49.63], [-8.57, 2.06, 48.48], [-2.99, 2.06, 48.38], [-10.75, 4.08, 47.51], [-5.53, 4.08, 47.22], [-0.62, 2.06, 46.4], [-7.43, 2.06, 46.15], [-9.24, 4.08, 45.33], [-3.46, 2.06, 44.37], [-1.67, 4.1, 43.6], [-6.37, 4.09, 43.39], [-11.31, 2.06, 42.51], [-5.04, 2.07, 42.21], [-9.01, 4.1, 41.51], [-2.72, 4.1, 41.23], [-7.66, 2.07, 40.35], [-0.79, 2.06, 40.14], [-10.58, 4.11, 39.35], [-4.79, 2.08, 38.39], [-6.58, 4.08, 37.63], [-1.88, 4.09, 37.41], [-8.51, 2.08, 36.53], [-3.21, 2.08, 36.23], [-10.81, 4.09, 35.54], [-5.54, 4.08, 35.24], [-0.59, 2.07, 34.37], [-7.45, 2.09, 34.15], [-9.24, 4.08, 33.37], [-3.38, 2.02, 32.39], [-1.47, 3.96, 31.57], [-6.27, 4.02, 31.39], [-11.37, 2.02, 30.44], [-4.86, 2.03, 30.25], [-8.49, 4.05, 29.79], [-2.73, 4.08, 29.23], [-7.53, 2.02, 28.36], [-0.56, 2.03, 27.74], [-10.53, 4.13, 27.53]], "relaxed_positions_A": [[-3.76, 3.92, 7.14], [-3.76, 0.13, 7.15], [-5.68, 6.06, 7.59], [-2.74, 2.03, 7.96], [-5.59, 8.04, 8.05], [-5.59, 4.09, 8.04], [-3.02, 6.07, 7.89], [-0.25, 2.02, 8.19], [-1.66, 4.44, 9.15], [-1.66, 7.68, 9.16], [-4.66, 4.36, 9.78], [-4.66, 7.76, 9.78], [-3.11, 2.02, 10.26], [-0.28, 6.06, 10.73], [-2.87, 8.08, 10.82], [-2.87, 4.04, 10.82], [-5.53, 2.02, 10.88], [-2.69, 6.06, 11.38], [-1.19, 3.58, 11.99], [-1.19, 0.46, 11.99], [-4.07, 3.61, 12.49], [-4.07, 0.43, 12.49], [-5.6, 6.06, 13.08], [-2.64, 2.02, 13.59], [-5.79, 0.0, 13.65], [-5.79, 4.04, 13.65], [-3.15, 6.06, 13.71], [-0.19, 2.02, 14.21], [-1.71, 4.47, 14.8], [-1.71, 7.66, 14.8], [-4.61, 4.47, 15.33], [-4.61, 7.66, 15.33], [-3.08, 2.02, 15.92], [-0.25, 6.06, 16.42], [-2.89, 0.0, 16.48], [-2.89, 4.04, 16.48], [-5.53, 2.02, 16.55], [-2.71, 6.06, 17.05], [-1.18, 3.61, 17.64], [-1.18, 0.43, 17.64], [-4.07, 3.61, 18.16], [-4.07, 0.43, 18.16], [-5.6, 6.06, 18.76], [-2.64, 2.02, 19.26], [-5.79, 0.0, 19.32], [-5.79, 4.04, 19.32], [-3.15, 6.06, 19.38], [-0.19, 2.02, 19.88], [-1.71, 4.47, 20.48], [-1.71, 7.66, 20.48], [-4.59, 4.48, 20.97], [-4.59, 7.64, 20.97], [-3.11, 2.02, 21.62], [-0.24, 6.06, 22.08], [-2.9, 0.0, 22.14], [-2.9, 4.04, 22.14], [-5.54, 2.02, 22.16], [-2.67, 6.06, 22.69], [-1.13, 3.68, 23.2], [-1.13, 0.36, 23.2], [-4.09, 3.78, 23.83], [-4.08, 0.27, 23.83], [-5.59, 6.06, 24.82], [-3.03, 2.02, 25.09], [-5.97, 0.08, 24.92], [-5.97, 3.96, 24.92], [-3.12, 6.06, 24.96], [-0.09, 2.02, 25.58], [-2.02, 4.17, 25.88], [-2.02, 7.95, 25.89], [-9.55, 3.92, 7.14], [-9.54, 0.13, 7.15], [-11.46, 6.06, 7.59], [-8.52, 2.03, 7.96], [-11.37, 8.04, 8.05], [-11.37, 4.09, 8.04], [-8.81, 6.07, 7.89], [-6.04, 2.02, 8.19], [-7.45, 4.44, 9.15], [-7.45, 7.68, 9.16], [-10.45, 4.36, 9.78], [-10.45, 7.76, 9.78], [-8.9, 2.02, 10.26], [-6.06, 6.06, 10.73], [-8.65, 8.08, 10.82], [-8.65, 4.04, 10.82], [-11.32, 2.02, 10.88], [-8.47, 6.06, 11.38], [-6.98, 3.58, 11.99], [-6.98, 0.46, 11.99], [-9.86, 3.61, 12.49], [-9.86, 0.43, 12.49], [-11.38, 6.06, 13.08], [-8.43, 2.02, 13.59], [0.0, 0.0, 13.65], [0.0, 4.04, 13.65], [-8.93, 6.06, 13.71], [-5.97, 2.02, 14.21], [-7.5, 4.47, 14.8], [-7.5, 7.66, 14.8], [-10.39, 4.47, 15.33], [-10.39, 7.66, 15.33], [-8.87, 2.02, 15.92], [-6.04, 6.06, 16.42], [-8.68, 0.0, 16.48], [-8.68, 4.04, 16.48], [-11.32, 2.02, 16.55], [-8.49, 6.06, 17.05], [-6.97, 3.61, 17.64], [-6.97, 0.43, 17.64], [-9.86, 3.61, 18.16], [-9.86, 0.43, 18.16], [-11.38, 6.06, 18.76], [-8.43, 2.02, 19.26], [0.0, 0.0, 19.32], [0.0, 4.04, 19.32], [-8.93, 6.06, 19.38], [-5.97, 2.02, 19.88], [-7.5, 4.47, 20.48], [-7.5, 7.66, 20.48], [-10.37, 4.46, 21.0], [-10.37, 7.66, 21.0], [-8.83, 2.02, 21.62], [-6.04, 6.06, 22.11], [-8.68, 0.01, 22.21], [-8.68, 4.03, 22.21], [-11.28, 2.02, 22.21], [-8.49, 6.06, 22.81], [-6.82, 3.75, 23.14], [-6.82, 0.29, 23.14], [-9.95, 3.6, 23.86], [-9.95, 0.44, 23.86], [-11.45, 6.06, 24.59], [-8.92, 2.02, 25.41], [-0.23, 8.07, 24.91], [-0.23, 4.06, 24.91], [-8.84, 6.06, 25.16], [-5.44, 2.02, 25.46], [-7.76, 4.09, 25.76], [-7.76, 8.04, 25.76], [-4.79, 6.09, 50.54], [-6.47, 0.03, 49.68], [-1.76, 0.02, 49.71], [-8.55, 6.08, 48.56], [-2.97, 6.09, 48.46], [-10.73, 0.03, 47.59], [-5.51, 0.02, 47.3], [-0.6, 6.09, 46.48], [-7.41, 6.09, 46.23], [-9.22, 0.03, 45.41], [-3.44, 6.09, 44.45], [-1.65, 0.04, 43.68], [-6.35, 0.03, 43.47], [-11.29, 6.08, 42.59], [-5.02, 6.1, 42.29], [-8.99, 0.04, 41.59], [-2.7, 0.04, 41.31], [-7.64, 6.1, 40.43], [-0.77, 6.09, 40.22], [-10.56, 0.05, 39.43], [-4.78, 6.11, 38.47], [-6.56, 0.02, 37.71], [-1.86, 0.04, 37.49], [-8.49, 6.1, 36.6], [-3.19, 6.1, 36.31], [-10.79, 0.03, 35.62], [-5.52, 0.02, 35.32], [-0.57, 6.09, 34.45], [-7.43, 6.11, 34.23], [-9.22, 0.03, 33.45], [-3.37, 6.07, 32.57], [-1.47, 0.06, 31.68], [-6.31, 0.04, 31.49], [-11.34, 6.06, 30.62], [-4.62, 6.06, 30.35], [-8.5, 8.08, 29.81], [-2.74, 8.04, 29.37], [-7.55, 6.06, 28.34], [-0.88, 6.07, 28.28], [-10.53, 8.0, 27.57], [-4.79, 2.05, 50.54], [-6.47, 4.07, 49.68], [-1.76, 4.06, 49.71], [-8.55, 2.04, 48.56], [-2.97, 2.05, 48.46], [-10.73, 4.07, 47.59], [-5.51, 4.07, 47.3], [-0.6, 2.05, 46.48], [-7.41, 2.05, 46.23], [-9.22, 4.07, 45.41], [-3.44, 2.05, 44.45], [-1.65, 4.08, 43.68], [-6.35, 4.08, 43.47], [-11.29, 2.04, 42.59], [-5.02, 2.06, 42.29], [-8.99, 4.08, 41.59], [-2.7, 4.08, 41.31], [-7.64, 2.06, 40.43], [-0.77, 2.05, 40.22], [-10.56, 4.09, 39.43], [-4.78, 2.06, 38.47], [-6.56, 4.06, 37.71], [-1.86, 4.08, 37.49], [-8.49, 2.06, 36.6], [-3.19, 2.06, 36.31], [-10.79, 4.07, 35.62], [-5.52, 4.07, 35.32], [-0.57, 2.05, 34.45], [-7.43, 2.07, 34.23], [-9.22, 4.07, 33.45], [-3.39, 2.02, 32.53], [-1.45, 3.95, 31.66], [-6.31, 4.01, 31.49], [-11.42, 2.02, 30.49], [-4.86, 2.03, 30.39], [-8.5, 4.05, 29.81], [-2.74, 4.08, 29.37], [-7.52, 2.02, 28.38], [-0.59, 2.02, 27.66], [-10.53, 4.13, 27.57]], "largest_force_eV_per_A": 0.067}, "run_times": ["structure search with the learned potential PET-MAD and D3 (220 atoms): 656 s on 16 vCPUs (AMD EPYC).", "r²SCAN+rVV10 potentials and edges of a bulk crystal in our DFT code, 2 runs (20 atoms): 11 to 27 s each on 16 vCPUs (AMD EPYC).", "HSE06 band edges of a bulk crystal in our DFT code (20 atoms): 10 s on 60 vCPUs (AMD EPYC).", "HSE06 band edges of a bulk crystal in our DFT code (20 atoms): 43 s on 16 vCPUs (AMD EPYC).", "r²SCAN+rVV10 relaxation of a slab in our DFT code, 5 runs (80 to 220 atoms): 96 to 2,086 s each on 16 vCPUs (AMD EPYC).", "r²SCAN+rVV10 single point of a slab in our DFT code, 5 runs (80 to 220 atoms): 93 to 760 s each on 16 vCPUs (AMD EPYC)."]}